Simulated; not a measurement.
{"series": "Adsorption of chlorinating gases on amorphous Si₃N₄ with 4.3 NH₂ and 4.3 NH per nm²", "what_changes": "the gas", "about": "These values are gathered from the members' own records, and the series may have further members that aren't given here. A pair of members is compared in the methods that have both. The methods disagree on it if two put it in opposite orders, each by more than any stated margin, and it's otherwise too close to tell if one is within that margin. Signs are counted likewise. A percentage is null where the mean size is within the margin. Agreement between methods doesn't show that they're right.", "quantities": [{"quantity": "adsorption energy, in eV", "methods_and_checks": ["Plane-wave PAW DFT, with one adsorbate in a periodic slab's cell. A learned potential proposed the poses, r²SCAN+rVV10 relaxed the best, and the other functionals took its lowest structure, which they relaxed again on metals and left as it was elsewhere, so another form may be lower in them. Each value is for the lowest structure found in which the adsorbate stays whole, counted from the clean slab and the free adsorbate, and is negative for binding. A member that reacted in every start, or in effect in its lowest structure, is missing. Reactions weren't searched for and no barrier was calculated, so a member with no remark on a lower product may be only metastable too. Members can also differ in their cell, as each one's coverage shows, and unlike surfaces in their slab's thickness and in how fully they're ended."], "members": [{"member": "HCl", "note": "0.9 per nm²; no bond to the surface; counted from a metastable form of the clean slab; the search also met a lower product of a reaction, at -1.41 eV in r²SCAN+rVV10; its class is unchecked against measurements", "r²SCAN+rVV10": -0.24, "rev-vdW-DF2": -0.23, "RPBE-D3": -0.25, "HSE06-D3": -0.27, "ωB97M-V": -0.25}, {"member": "Cl2", "note": "0.9 per nm²; Cl bonded to the surface's N at 2.10 Å, hydrogen-bonded; counted from a metastable form of the clean slab; its class is unchecked against measurements", "r²SCAN+rVV10": -1.05, "rev-vdW-DF2": -1.05, "RPBE-D3": -1.01, "HSE06-D3": -0.92, "ωB97M-V": -0.57}, {"member": "BCl3", "note": "0.9 per nm²; B bonded to the surface's N at 1.55 Å, hydrogen-bonded; counted from a metastable form of the clean slab; its class is unchecked against measurements", "r²SCAN+rVV10": -1.78, "rev-vdW-DF2": -1.68, "RPBE-D3": -1.62, "HSE06-D3": -1.96, "ωB97M-V": -1.88}], "agreement": {"margin": 0.05, "all methods": {"on_each_member's_sign": {"agree": 3, "disagree": 0}, "on_each_pair's_order": {"agree": 3, "disagree": 0}}, "rev-vdW-DF2 against r²SCAN+rVV10": {"on_each_member's_sign": {"agree": 3, "disagree": 0}, "on_each_pair's_order": {"agree": 3, "disagree": 0}, "mean_difference": 0.0367, "mean_absolute_difference_as_percent_of_the_mean_size": 3.6, "mean_absolute_difference_in_changes_between_members_as_percent_of_their_mean_size": 6.5}, "RPBE-D3 against r²SCAN+rVV10": {"on_each_member's_sign": {"agree": 3, "disagree": 0}, "on_each_pair's_order": {"agree": 3, "disagree": 0}, "mean_difference": 0.0633, "mean_absolute_difference_as_percent_of_the_mean_size": 6.8, "mean_absolute_difference_in_changes_between_members_as_percent_of_their_mean_size": 11.0}, "HSE06-D3 against r²SCAN+rVV10": {"on_each_member's_sign": {"agree": 3, "disagree": 0}, "on_each_pair's_order": {"agree": 3, "disagree": 0}, "mean_difference": -0.0267, "mean_absolute_difference_as_percent_of_the_mean_size": 11.1, "mean_absolute_difference_in_changes_between_members_as_percent_of_their_mean_size": 20.1}, "ωB97M-V against r²SCAN+rVV10": {"on_each_member's_sign": {"agree": 3, "disagree": 0}, "on_each_pair's_order": {"agree": 3, "disagree": 0}, "mean_difference": 0.123, "mean_absolute_difference_as_percent_of_the_mean_size": 19.2, "mean_absolute_difference_in_changes_between_members_as_percent_of_their_mean_size": 37.7}}}]}